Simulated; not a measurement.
{"material": "P-3m1 Sb₂Te(0001) on I-42d CuInTe₂(110)", "family": "metals on semiconductors and insulators", "design": {"substrate": "CuInTe2", "film": "Sb2Te", "fit": 1}, "method": "One abrupt interface between two stoichiometric slabs in vacuum, at 0 K, with the film strained to the substrate. Indices are on the axes of each space group's standard setting. Each crystal was relaxed beforehand in r²SCAN+rVV10 in VASP. The learned potential PET-MAD ranked its faces and endings, and with D3 chose the arrangement, and but for magnetic metals and some other magnets set the film's thinning and inner displacements and each slab's far face, which DFT holds as they are. r²SCAN+rVV10 in our DFT code (PAW, 480 eV, dipole correction) relaxed up to 6 Å on each side of the interface, and the same atoms of each slab alone, for up to three pairs of endings. The values are those of the pair with the highest work of separation less the cost of its two cuts, which is the potential's less what the bare slabs gain in DFT. Band edges are those of the unstrained bulk crystals in HSE06, plus any spin–orbit shift from r²SCAN in VASP, lined up by the atoms' potentials in each slab's middle, and followed to the interface along any field there.", "check_against_measurements": {"summary": "The barriers were compared with published measurements on 249 pairs, whatever face was measured and with a pair's two barriers related by its measured gap, and were 0.45 eV off for electrons and 0.53 for holes (root mean square), with the largest misses on wide gaps. Their differences between two substrates under one metal beat predicting none, though for electrons only narrowly without the gaps of over 5 eV, but those between two metals on one substrate didn't: they were 0.44 eV off against 0.38, though 70% of those measured at 0.2 eV or more had the right sign. The works were compared with those of 62 pairs, mostly from liquid drops on ceramics or glass and then raised by 28% (the median by which the solid metals' calculated surface energies exceed their liquids' measured surface tensions), and were 0.76 J/m² too high on average, most of all on nitrides, SiC and diamond, and their differences were worse than predicting none (1.04 against 0.54 J/m²). The dipole is unchecked. Where two metals' barriers were calculated to differ by 0.65 eV or more, the measured difference was typically a third of that, so a ranking of metals is the calculation's, and may not hold in real contacts. The 25 electron barriers that were calculated at 0.6 eV or less, with 1.5 eV or more for holes, were 0.5 eV too low on average. About a fifth of the library was added after this comparison: most of its magnets, ordered alloys and semimetals, every crystal of over 24 atoms, and those with Pr, Nd or a noble gas. Eleven electron barriers with those metals, seven of them Cr's, were then 0.77 eV off, or 0.43 without Cr on BN, which was 2.2 eV too low. Three more were stopped unfinished.", "properties": {"electron barrier": {"bar": "missed, with an error in a change of substrate of 0.63 eV, against a bar of 0.40 and 1.31 for predicting no change", "least_change_taken_as_resolved": "0.65 eV"}, "hole barrier": {"bar": "missed, with an error in a change of substrate of 0.80 eV, against a bar of 0.40 and 1.71 for predicting no change", "least_change_taken_as_resolved": "0.8 eV"}}, "failed": {"a barrier's change between two metals on one substrate": "an error of 0.44 eV, against a bar of 0.40 and 0.38 for predicting no change", "work of separation": "an error in a change of 1.04 J/m², against a bar of 0.45 and 0.54 for predicting no change"}}, "known_limit": "Against measurements of liquid metals on crystals with a gap, this method's works of separation did worse than predicting no change. They are those of ideal, clean faces, and can be many times the measured ones, above all on diamond, SiC and nitrides. Our DFT code often warns that a k-mesh, which is shifted off Γ, lacks the crystal's symmetry. For 107 bulk crystals with that warning, the HSE06 gaps were within 0.1 eV of VASP's. Its effect on the slabs is untested.", "warnings": ["Nothing tests how far the two crystals would react in time, or whether this interface could be grown. Other faces, endings or oxygen contents can give very different values."], "caution": "Some of these results are doubtful; see the notes after them.", "substrate": {"formula": "CuInTe2", "space_group": "I-42d", "lattice_lengths_A": [6.209, 6.209, 12.407], "face": "(110)", "cells_in_the_ending": 1, "outer_planes_before_relaxing": "CuInTe, Te at 0.3 Å, CuInTe at 2.3 Å, Te at 2.5 Å", "on_the_relaxed_bare_face": "each element's outermost atom lies at a depth of 0.0 Å for Te, 0.9 Å for Cu and 0.9 Å for In", "hse06_gap_eV": 0.83, "r2scan_rvv10_gap_without_spin_orbit_coupling_eV": 0.46, "spin_orbit_coupling_included": true, "bare_ionisation_energy_eV": 5.0, "bare_electron_affinity_eV": 4.16}, "film": {"formula": "Sb2Te", "space_group": "P-3m1", "lattice_lengths_A": [4.316, 4.316, 17.768], "face": "(0001)", "cells_in_the_ending": 1, "outer_planes_before_relaxing": "Sb, Sb at 1.5 Å", "on_the_relaxed_bare_face": "each element's outermost atom lies at a depth of 0.0 Å for Sb and 7.8 Å for Te", "note": "The lattice lengths are the unstrained crystal's, and the bare levels the strained film's.", "bare_work_function_eV": 4.42}, "fit": "10 cells of Sb₂Te(0001) on 3 of CuInTe₂(110), with [1-100] along [1-11], in 163.4 Å² and 222 atoms; the film is strained by +1.7% and −0.4% in the plane and −0.8% along its normal", "values": {"electron_barrier_eV": 0.51, "hole_barrier_eV": 0.33, "work_of_separation_J_per_m2": 0.23, "shortest_distance_across_A": 2.7, "interface_dipole_eV": -0.25}, "standard_errors": {"electron_barrier_eV": 0.14, "hole_barrier_eV": 0.14, "interface_dipole_eV": 0.14}, "definitions": {"electron_barrier_eV": "The substrate's conduction edge less the Fermi level.", "hole_barrier_eV": "The Fermi level less the substrate's valence edge.", "work_of_separation_J_per_m2": "The energy to part the interface into two relaxed slabs, with the film still strained.", "shortest_distance_across_A": "The shortest distance between an atom of the substrate and one of the film.", "interface_dipole_eV": "How far joining raises the film's levels against the substrate's, from where a common vacuum level puts them.", "standard_errors": "Rough allowances for tied endings, a field in a slab, charge in r²SCAN's bands or a semimetal's gap on the k-mesh. They aren't statistical, and leave out the method's own error."}, "search": ["the learned potential PET-MAD, with D3's dispersion, relaxed 32 placings of 2 pairs of endings, and has a work of separation of 0.32 J/m² for this one", "CuInTe₂ ends, before relaxing and in one cell of its face, in CuInTe, Te at 0.3 Å, CuInTe at 2.3 Å, Te at 2.5 Å", "Sb₂Te ends, before relaxing and in one cell of its face, in Sb, Sb at 1.5 Å"], "other_endings": ["in the same DFT with Sb₂Te ending in Te, Sb at 1.7 Å, which ranks 0.04 J/m² behind: electron barrier 0.59 eV, hole barrier 0.24 eV, dipole −0.25 eV and work of separation 0.19 J/m², with a bare work function of 4.50 eV for Sb₂Te and Te–In nearest across (its joined cell's furthest atom, of Cu, moved 0.79 Å; less sure, for charge in r²SCAN's own bands)"], "bonding": "shortest distance across 2.70 Å (Sb–Cu, the film's atom first); contacts within 1.17 times their covalent radii and 0.7 Å of both atoms' shortest: Sb–Cu 1.2 per nm² at 2.70–2.74 Å, Sb–Te 1.2 per nm² at 3.00–3.18 Å, Sb–In 1.8 per nm² at 3.04–3.27 Å", "structure": {"cell_A": [[7.6, 0.0, 0.0], [0.018, 21.502, 0.0], [0.0, 0.0, 53.76]], "symbols": "Te Cu In Te Te Cu In Te Te Cu In Te Te Cu In Te Te Cu In Te Te Cu In Te Te Cu In Te Te Cu In Te Te Cu In Te Te Cu In Te Te Cu In Te Te Cu In Te Te Cu In Te Te Cu In Te Te Cu In Te Te Cu In Te Te Cu In Te Te Cu In Te Te Cu In Te Te Cu In Te Te Cu In Te Te Cu In Te Te Cu In Te Te Cu In Te Te Cu In Te Te Cu In Te Te Cu In Te Te Cu In Te Te Cu In Te Te Cu In Te Te Cu In Te Te Cu In Te Te Cu In Te Te Sb Te Sb Te Sb Sb Sb Sb Te Sb Te Sb Te Sb Sb Sb Sb Te Sb Te Sb Te Sb Sb Sb Sb Te Sb Te Sb Te Sb Sb Sb Sb Te Sb Te Sb Te Sb Sb Sb Sb Te Sb Te Sb Te Sb Sb Sb Sb Te Sb Te Sb Te Sb Sb Sb Sb Te Sb Te Sb Te Sb Sb Sb Sb Te Sb Te Sb Te Sb Sb Sb Sb Te Sb Te Sb Te Sb Sb Sb Sb", "substrate_atoms": 132, "positions_from_the_learned_potential_A": [[7.58, 2.8, 7.09], [2.16, 3.86, 7.89], [7.07, 0.18, 7.91], [2.29, 6.18, 6.97], [3.76, 2.51, 9.3], [4.02, 21.4, 9.24], [6.33, 3.65, 9.43], [6.53, 6.42, 9.6], [2.63, 6.36, 11.45], [0.02, 21.5, 11.59], [2.54, 3.55, 11.61], [7.52, 2.56, 11.76], [6.25, 6.15, 13.65], [6.34, 3.58, 13.8], [3.8, 0.0, 13.8], [3.89, 2.81, 13.95], [0.09, 2.81, 15.85], [2.54, 3.58, 16.0], [7.6, 0.0, 16.0], [2.45, 6.15, 16.15], [3.72, 2.56, 18.04], [3.8, 0.0, 18.19], [6.34, 3.58, 18.19], [6.43, 6.39, 18.34], [2.63, 6.39, 20.24], [7.6, 0.0, 20.39], [2.54, 3.58, 20.39], [7.52, 2.56, 20.54], [6.25, 6.15, 22.43], [6.34, 3.58, 22.58], [3.8, 0.0, 22.58], [3.89, 2.81, 22.73], [0.13, 2.78, 24.55], [2.56, 3.56, 24.8], [0.06, 21.48, 24.84], [2.44, 6.13, 24.91], [3.72, 2.55, 26.85], [3.85, 21.49, 27.05], [6.31, 3.59, 26.8], [6.36, 6.38, 27.14], [2.31, 6.46, 29.11], [7.5, 0.23, 29.14], [2.63, 3.67, 29.22], [7.52, 2.77, 29.13], [5.06, 9.96, 7.09], [7.23, 11.02, 7.89], [4.55, 7.35, 7.91], [7.37, 13.35, 6.97], [1.23, 9.68, 9.3], [1.48, 7.07, 9.24], [3.8, 10.81, 9.43], [4.01, 13.59, 9.6], [0.1, 13.53, 11.45], [5.07, 7.16, 11.59], [0.01, 10.72, 11.61], [4.99, 9.73, 11.76], [3.72, 13.32, 13.65], [3.81, 10.75, 13.8], [1.27, 7.17, 13.8], [1.36, 9.98, 13.95], [5.16, 9.98, 15.85], [7.61, 10.75, 16.0], [5.07, 7.17, 16.0], [7.52, 13.32, 16.15], [1.19, 9.73, 18.04], [1.27, 7.17, 18.19], [3.81, 10.75, 18.19], [3.9, 13.56, 18.34], [0.1, 13.56, 20.24], [5.07, 7.17, 20.39], [7.61, 10.75, 20.39], [4.99, 9.73, 20.54], [3.72, 13.32, 22.43], [3.81, 10.75, 22.58], [1.27, 7.17, 22.58], [1.36, 9.98, 22.73], [5.2, 9.96, 24.56], [0.03, 10.75, 24.78], [5.05, 7.16, 24.78], [7.56, 13.31, 24.9], [1.23, 9.7, 26.78], [1.21, 7.14, 26.92], [3.82, 10.74, 26.86], [3.89, 13.53, 27.12], [7.43, 13.54, 29.01], [4.71, 7.16, 28.96], [0.1, 10.73, 29.15], [5.07, 9.67, 29.1], [2.53, 17.13, 7.09], [4.7, 18.19, 7.89], [2.02, 14.52, 7.91], [4.84, 20.52, 6.97], [6.3, 16.85, 9.3], [6.55, 14.24, 9.24], [1.28, 17.98, 9.43], [1.48, 20.76, 9.6], [5.17, 20.69, 11.45], [2.55, 14.33, 11.59], [5.09, 17.89, 11.61], [2.46, 16.9, 11.76], [1.2, 20.48, 13.65], [1.28, 17.92, 13.8], [6.35, 14.33, 13.8], [6.43, 17.14, 13.95], [2.63, 17.14, 15.85], [5.08, 17.92, 16.0], [2.55, 14.33, 16.0], [5.0, 20.48, 16.15], [6.26, 16.9, 18.04], [6.35, 14.33, 18.19], [1.28, 17.92, 18.19], [1.37, 20.73, 18.34], [5.17, 20.73, 20.24], [2.55, 14.33, 20.39], [5.08, 17.92, 20.39], [2.46, 16.9, 20.54], [1.2, 20.48, 22.43], [1.28, 17.92, 22.58], [6.35, 14.33, 22.58], [6.43, 17.14, 22.73], [2.65, 17.17, 24.6], [5.1, 17.93, 24.79], [2.57, 14.37, 24.77], [5.01, 20.5, 24.96], [6.28, 16.93, 26.85], [6.31, 14.38, 26.84], [1.29, 17.92, 26.95], [1.38, 20.74, 27.24], [5.22, 20.68, 29.07], [2.11, 14.53, 28.62], [5.49, 17.76, 29.52], [2.59, 16.94, 29.17], [5.57, 5.03, 46.79], [6.84, 7.19, 45.12], [0.53, 5.04, 43.17], [5.63, 5.04, 41.27], [6.9, 7.19, 39.59], [0.55, 5.03, 37.06], [5.65, 5.06, 35.53], [6.94, 7.13, 33.33], [0.59, 5.01, 31.8], [5.57, 9.33, 46.79], [6.85, 11.49, 45.12], [0.54, 9.34, 43.17], [5.63, 9.34, 41.27], [6.9, 11.49, 39.59], [0.56, 9.33, 37.06], [5.64, 9.33, 35.54], [6.95, 11.5, 33.31], [0.67, 9.4, 31.75], [1.77, 7.18, 46.79], [3.04, 9.34, 45.12], [4.34, 7.19, 43.17], [1.83, 7.19, 41.27], [3.1, 9.34, 39.59], [4.35, 7.18, 37.06], [1.83, 7.19, 35.55], [3.26, 9.36, 33.16], [4.52, 7.08, 31.71], [5.57, 13.63, 46.79], [6.85, 15.79, 45.12], [0.54, 13.64, 43.17], [5.64, 13.64, 41.27], [6.91, 15.79, 39.59], [0.56, 13.64, 37.06], [5.62, 13.64, 35.57], [6.93, 15.83, 33.39], [0.7, 13.68, 31.98], [1.77, 11.48, 46.79], [3.05, 13.64, 45.12], [4.34, 11.49, 43.17], [1.83, 11.49, 41.27], [3.11, 13.64, 39.59], [4.36, 11.48, 37.06], [1.85, 11.5, 35.56], [3.24, 13.61, 33.5], [4.43, 11.62, 31.78], [5.58, 17.93, 46.79], [6.85, 20.09, 45.12], [0.55, 17.94, 43.17], [5.64, 17.94, 41.27], [6.91, 20.09, 39.59], [0.56, 17.94, 37.06], [5.61, 17.93, 35.56], [6.91, 20.02, 33.37], [0.46, 17.89, 31.71], [1.77, 15.78, 46.79], [3.05, 17.94, 45.12], [4.34, 15.79, 43.17], [1.84, 15.79, 41.27], [3.11, 17.94, 39.59], [4.36, 15.79, 37.06], [1.87, 15.83, 35.55], [3.05, 17.8, 33.31], [4.48, 15.74, 31.85], [5.56, 0.73, 46.79], [6.84, 2.89, 45.12], [0.53, 0.74, 43.17], [5.62, 0.74, 41.27], [6.9, 2.89, 39.59], [0.55, 0.73, 37.06], [5.61, 0.74, 35.54], [7.0, 2.81, 33.28], [0.54, 0.57, 31.77], [1.78, 20.08, 46.79], [3.04, 0.74, 45.12], [4.35, 20.09, 43.17], [1.84, 20.09, 41.27], [3.1, 0.74, 39.59], [4.36, 20.09, 37.06], [1.82, 20.08, 35.56], [3.05, 0.77, 33.23], [4.38, 20.05, 31.89], [1.76, 2.88, 46.79], [3.04, 5.04, 45.12], [4.33, 2.89, 43.17], [1.83, 2.89, 41.27], [3.1, 5.04, 39.59], [4.35, 2.88, 37.06], [1.76, 2.88, 35.5], [3.13, 5.02, 33.27], [4.27, 2.91, 31.65]], "relaxed_positions_A": [[7.58, 2.8, 7.09], [2.16, 3.86, 7.89], [7.07, 0.18, 7.91], [2.29, 6.18, 6.97], [3.76, 2.51, 9.3], [4.02, 21.4, 9.24], [6.33, 3.65, 9.43], [6.53, 6.42, 9.6], [2.63, 6.36, 11.45], [0.02, 21.5, 11.59], [2.54, 3.55, 11.61], [7.52, 2.56, 11.76], [6.25, 6.15, 13.65], [6.34, 3.58, 13.8], [3.8, 0.0, 13.8], [3.89, 2.81, 13.95], [0.09, 2.81, 15.85], [2.54, 3.58, 16.0], [7.6, 0.0, 16.0], [2.45, 6.15, 16.15], [3.72, 2.56, 18.04], [3.8, 0.0, 18.19], [6.34, 3.58, 18.19], [6.43, 6.39, 18.34], [2.63, 6.39, 20.24], [7.6, 0.0, 20.39], [2.54, 3.58, 20.39], [7.52, 2.56, 20.54], [6.25, 6.15, 22.43], [6.34, 3.58, 22.58], [3.8, 0.0, 22.58], [3.89, 2.81, 22.73], [0.14, 2.75, 24.54], [2.56, 3.56, 24.79], [0.06, 21.45, 24.85], [2.42, 6.12, 24.91], [3.78, 2.54, 26.8], [3.84, 21.48, 27.05], [6.37, 3.61, 26.79], [6.33, 6.39, 27.15], [2.29, 6.5, 29.09], [7.51, 0.23, 29.16], [2.67, 3.74, 29.08], [7.59, 2.77, 29.13], [5.06, 9.96, 7.09], [7.23, 11.02, 7.89], [4.55, 7.35, 7.91], [7.37, 13.35, 6.97], [1.23, 9.68, 9.3], [1.48, 7.07, 9.24], [3.8, 10.81, 9.43], [4.01, 13.59, 9.6], [0.1, 13.53, 11.45], [5.07, 7.16, 11.59], [0.01, 10.72, 11.61], [4.99, 9.73, 11.76], [3.72, 13.32, 13.65], [3.81, 10.75, 13.8], [1.27, 7.17, 13.8], [1.36, 9.98, 13.95], [5.16, 9.98, 15.85], [7.61, 10.75, 16.0], [5.07, 7.17, 16.0], [7.52, 13.32, 16.15], [1.19, 9.73, 18.04], [1.27, 7.17, 18.19], [3.81, 10.75, 18.19], [3.9, 13.56, 18.34], [0.1, 13.56, 20.24], [5.07, 7.17, 20.39], [7.61, 10.75, 20.39], [4.99, 9.73, 20.54], [3.72, 13.32, 22.43], [3.81, 10.75, 22.58], [1.27, 7.17, 22.58], [1.36, 9.98, 22.73], [5.19, 9.95, 24.56], [0.02, 10.74, 24.77], [5.04, 7.15, 24.78], [7.53, 13.3, 24.9], [1.22, 9.68, 26.77], [1.19, 7.12, 26.89], [3.81, 10.75, 26.85], [3.88, 13.55, 27.1], [7.4, 13.52, 28.97], [4.71, 7.18, 28.98], [0.05, 10.73, 29.09], [5.03, 9.69, 29.13], [2.53, 17.13, 7.09], [4.7, 18.19, 7.89], [2.02, 14.52, 7.91], [4.84, 20.52, 6.97], [6.3, 16.85, 9.3], [6.55, 14.24, 9.24], [1.28, 17.98, 9.43], [1.48, 20.76, 9.6], [5.17, 20.69, 11.45], [2.55, 14.33, 11.59], [5.09, 17.89, 11.61], [2.46, 16.9, 11.76], [1.2, 20.48, 13.65], [1.28, 17.92, 13.8], [6.35, 14.33, 13.8], [6.43, 17.14, 13.95], [2.63, 17.14, 15.85], [5.08, 17.92, 16.0], [2.55, 14.33, 16.0], [5.0, 20.48, 16.15], [6.26, 16.9, 18.04], [6.35, 14.33, 18.19], [1.28, 17.92, 18.19], [1.37, 20.73, 18.34], [5.17, 20.73, 20.24], [2.55, 14.33, 20.39], [5.08, 17.92, 20.39], [2.46, 16.9, 20.54], [1.2, 20.48, 22.43], [1.28, 17.92, 22.58], [6.35, 14.33, 22.58], [6.43, 17.14, 22.73], [2.64, 17.17, 24.61], [5.09, 17.92, 24.79], [2.54, 14.37, 24.76], [5.0, 20.49, 24.97], [6.24, 16.94, 26.87], [6.29, 14.4, 26.82], [1.27, 17.88, 26.97], [1.38, 20.72, 27.26], [5.22, 20.72, 29.08], [2.06, 14.5, 28.57], [5.49, 17.75, 29.59], [2.57, 16.89, 29.19], [5.59, 5.05, 46.87], [6.87, 7.21, 45.2], [0.56, 5.05, 43.26], [5.66, 5.05, 41.35], [6.93, 7.2, 39.67], [0.58, 5.05, 37.14], [5.66, 5.06, 35.61], [6.97, 7.2, 33.34], [0.58, 5.06, 31.8], [5.6, 9.35, 46.87], [6.87, 11.51, 45.2], [0.56, 9.35, 43.26], [5.66, 9.35, 41.35], [6.93, 11.5, 39.67], [0.58, 9.35, 37.14], [5.66, 9.36, 35.63], [6.97, 11.53, 33.32], [0.66, 9.42, 31.77], [1.79, 7.2, 46.87], [3.07, 9.36, 45.2], [4.36, 7.2, 43.26], [1.86, 7.2, 41.35], [3.13, 9.35, 39.67], [4.38, 7.2, 37.14], [1.85, 7.21, 35.63], [3.27, 9.37, 33.15], [4.54, 7.13, 31.71], [5.6, 13.65, 46.87], [6.88, 15.81, 45.2], [0.57, 13.65, 43.26], [5.66, 13.65, 41.35], [6.94, 15.8, 39.67], [0.59, 13.65, 37.14], [5.65, 13.66, 35.65], [6.91, 15.83, 33.4], [0.73, 13.71, 32.0], [1.8, 11.5, 46.87], [3.07, 13.66, 45.2], [4.37, 11.5, 43.26], [1.86, 11.5, 41.35], [3.13, 13.65, 39.67], [4.38, 11.5, 37.14], [1.86, 11.52, 35.64], [3.21, 13.62, 33.58], [4.43, 11.67, 31.81], [5.6, 17.95, 46.87], [6.88, 20.11, 45.2], [0.57, 17.95, 43.26], [5.67, 17.95, 41.35], [6.94, 20.1, 39.67], [0.59, 17.95, 37.14], [5.65, 17.94, 35.63], [6.88, 19.99, 33.37], [0.44, 17.88, 31.69], [1.8, 15.8, 46.87], [3.08, 17.96, 45.2], [4.37, 15.8, 43.26], [1.86, 15.8, 41.35], [3.14, 17.95, 39.67], [4.39, 15.8, 37.14], [1.89, 15.84, 35.62], [3.0, 17.77, 33.32], [4.43, 15.71, 31.91], [5.59, 0.75, 46.87], [6.86, 2.91, 45.2], [0.56, 0.75, 43.26], [5.65, 0.75, 41.35], [6.92, 2.9, 39.67], [0.58, 0.75, 37.14], [5.64, 0.75, 35.62], [6.92, 2.82, 33.21], [0.52, 0.54, 31.77], [1.81, 20.1, 46.87], [3.06, 0.76, 45.2], [4.37, 20.1, 43.26], [1.87, 20.1, 41.35], [3.12, 0.75, 39.67], [4.39, 20.1, 37.14], [1.86, 20.1, 35.63], [3.06, 0.75, 33.21], [4.39, 20.01, 31.87], [1.79, 2.9, 46.87], [3.07, 5.06, 45.2], [4.36, 2.9, 43.26], [1.85, 2.9, 41.35], [3.13, 5.05, 39.67], [4.38, 2.9, 37.14], [1.83, 2.9, 35.6], [3.13, 5.06, 33.27], [4.26, 2.91, 31.68]], "largest_force_eV_per_A": 0.037}, "notes_on_the_results": {"warnings": ["Sb₂Te has few states at its Fermi level, which its faces, strain or doping can therefore move, and it's calculated without spin–orbit coupling. On this k-mesh its slab shows a gap of 0.28 eV, within which that level is unsure, and the standard errors allow half of it."]}, "run_times": ["structure search with the learned potential PET-MAD and D3 (222 atoms): 283 s on 16 vCPUs (AMD EPYC).", "r²SCAN+rVV10 potentials and edges of a bulk crystal in our DFT code (8 atoms): 7 s on 16 vCPUs (AMD EPYC).", "HSE06 band edges of a bulk crystal in our DFT code (8 atoms): 14 s on 16 vCPUs (AMD EPYC).", "r²SCAN+rVV10 relaxation of a slab in our DFT code, 2 runs (222 atoms): 1,131 to 1,136 s each on 60 vCPUs (AMD EPYC, Intel Xeon).", "r²SCAN+rVV10 single point of a slab in our DFT code, 2 runs (222 atoms): 970 to 1,214 s each on 60 vCPUs (Intel Xeon).", "r²SCAN+rVV10 relaxation of a slab in our DFT code, 3 runs (90 to 132 atoms): 95 to 312 s each on 16 vCPUs (Intel Xeon).", "r²SCAN+rVV10 single point of a slab in our DFT code, 3 runs (90 to 132 atoms): 233 to 523 s each on 16 vCPUs (Intel Xeon).", "r²SCAN+rVV10 relaxation of a slab in our DFT code, with no result as it stopped with an error, 4 runs: 291 to 391 s each on 16 vCPUs (Intel Xeon)."]}